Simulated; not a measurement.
{"series": "Single impacts of Ar on a monolayer of WSe₂, along the normal, aimed at point 2 of an evenly scattered sequence", "what_changes": "the impact's energy", "about": "These values are gathered from the members' own records, and the series may have further members that aren't given here. A pair of members is compared in the methods that have both. The methods disagree on it if two put it in opposite orders, each by more than any stated margin, and it's otherwise too close to tell if one is within that margin. Signs are counted likewise. A percentage is null where the mean size is within the margin. Agreement between methods doesn't show that they're right.", "quantities": [{"quantity": "the share of its energy that the projectile takes away, in %", "methods_and_checks": ["Each value is from one trajectory of a neutral atom into a slab at rest, by Born–Oppenheimer dynamics in VASP in the functional that is named. It hasn't been checked against measurements. The periodic cells are small, which can change what leaves and the damage. Such cells were tested against much larger ones with Ar, on a learned potential. Where either cell lost an atom off its top, both lost as many in about 70%. The counts of broken bonds differed by 28% of their mean. Bonds are judged by distance."], "members": [{"member": "25 eV", "note": "In r²SCAN: The Ar is reflected, and keeps 6.18 eV (24.7% of its energy). Nothing else leaves within 495 fs. No bond is left broken or new.", "r²SCAN": 24.7, "PBEsol": 23.0, "RPBE": 25.5}, {"member": "50 eV", "note": "In r²SCAN: The Ar is reflected, and keeps 4.71 eV (9.4% of its energy). Knocked off the top: Se₂. Once relaxed, atoms of the slab that have moved by over 1 Å: 2 W and 3 Se (the deepest began 3.3 Å beneath the host's top). The furthest move is 2.33 Å. Bonds between its remaining atoms that are broken: 5 W–Se. New ones: 2 W–Se and 1 Se–Se (2.32 to 2.86 Å). Its own record lists a doubt.", "r²SCAN": 9.4}]}, {"quantity": "the projectile's greatest depth beneath the host's highest atom, in Å", "methods_and_checks": ["Each value is from one trajectory of a neutral atom into a slab at rest, by Born–Oppenheimer dynamics in VASP in the functional that is named. It hasn't been checked against measurements."], "members": [{"member": "25 eV", "r²SCAN": -0.55, "PBEsol": -0.5, "RPBE": -0.56}, {"member": "50 eV", "note": "Its own record lists a doubt.", "r²SCAN": 1.16}]}, {"quantity": "the greatest kinetic energy of any of the slab's atoms, in eV", "methods_and_checks": ["Each value is from one trajectory of a neutral atom into a slab at rest, by Born–Oppenheimer dynamics in VASP in the functional that is named. It hasn't been checked against measurements."], "members": [{"member": "25 eV", "r²SCAN": 5.79, "PBEsol": 5.9, "RPBE": 5.86}, {"member": "50 eV", "note": "Its own record lists a doubt.", "r²SCAN": 10.79}]}, {"quantity": "the potential energy at the step with the greatest force on the projectile, in eV", "methods_and_checks": ["Single points in VASP on structures from one r²SCAN trajectory for each member, counted from the slab at rest and the projectile far away. All the methods share those structures, and what an impact leaves is partly chance, so their agreement doesn't make a jump between members a trend. No such energy has been checked against a measurement."], "members": [{"member": "25 eV", "r²SCAN": 12.19, "r²SCAN+rVV10": 12.02, "PBEsol": 11.43, "RPBE": 12.65}, {"member": "50 eV", "note": "Its own record lists a doubt.", "r²SCAN": 19.94, "r²SCAN+rVV10": 19.76, "PBEsol": 18.98, "RPBE": 20.46}], "agreement": {"margin": 0.2, "all methods": {"on_each_member's_sign": {"agree": 2, "disagree": 0}, "on_each_pair's_order": {"agree": 1, "disagree": 0}}, "r²SCAN+rVV10 against r²SCAN": {"on_each_member's_sign": {"agree": 2, "disagree": 0}, "on_each_pair's_order": {"agree": 1, "disagree": 0}, "mean_difference": -0.175, "mean_absolute_difference_as_percent_of_the_mean_size": 1.1, "mean_absolute_difference_in_changes_between_members_as_percent_of_their_mean_size": 0.1}, "PBEsol against r²SCAN": {"on_each_member's_sign": {"agree": 2, "disagree": 0}, "on_each_pair's_order": {"agree": 1, "disagree": 0}, "mean_difference": -0.86, "mean_absolute_difference_as_percent_of_the_mean_size": 5.4, "mean_absolute_difference_in_changes_between_members_as_percent_of_their_mean_size": 2.6}, "RPBE against r²SCAN": {"on_each_member's_sign": {"agree": 2, "disagree": 0}, "on_each_pair's_order": {"agree": 1, "disagree": 0}, "mean_difference": 0.49, "mean_absolute_difference_as_percent_of_the_mean_size": 3.1, "mean_absolute_difference_in_changes_between_members_as_percent_of_their_mean_size": 0.8}}}]}